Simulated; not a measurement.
{"material": "Pm-3m ThTe(111) on P6₃/mmc InSe(0001)", "family": "metals on semiconductors and insulators", "design": {"substrate": "InSe", "film": "ThTe", "fit": 1}, "method": "One abrupt interface between two stoichiometric slabs in vacuum, at 0 K, with the film strained to the substrate. Indices are on the axes of each space group's standard setting. Each crystal was relaxed beforehand in r²SCAN+rVV10 in VASP. The learned potential PET-MAD ranked its faces and endings, and with D3 chose the arrangement, and but for magnetic metals and some other magnets set the film's thinning and inner displacements and each slab's far face, which DFT holds as they are. r²SCAN+rVV10 in our DFT code (PAW, 480 eV, dipole correction) relaxed up to 6 Å on each side of the interface, and the same atoms of each slab alone, for up to three pairs of endings. The values are those of the pair with the highest work of separation less the cost of its two cuts, which is the potential's less what the bare slabs gain in DFT. Band edges are those of the unstrained bulk crystals in HSE06, plus any spin–orbit shift from r²SCAN in VASP, lined up by the atoms' potentials in each slab's middle, and followed to the interface along any field there.", "check_against_measurements": {"summary": "The barriers were compared with published measurements on 249 pairs, whatever face was measured and with a pair's two barriers related by its measured gap, and were 0.45 eV off for electrons and 0.53 for holes (root mean square), with the largest misses on wide gaps. Their differences between two substrates under one metal beat predicting none, though for electrons only narrowly without the gaps of over 5 eV, but those between two metals on one substrate didn't: they were 0.44 eV off against 0.38, though 70% of those measured at 0.2 eV or more had the right sign. The works were compared with those of 62 pairs, mostly from liquid drops on ceramics or glass and then raised by 28% (the median by which the solid metals' calculated surface energies exceed their liquids' measured surface tensions), and were 0.76 J/m² too high on average, most of all on nitrides, SiC and diamond, and their differences were worse than predicting none (1.04 against 0.54 J/m²). The dipole is unchecked. Where two metals' barriers were calculated to differ by 0.65 eV or more, the measured difference was typically a third of that, so a ranking of metals is the calculation's, and may not hold in real contacts. The 25 electron barriers that were calculated at 0.6 eV or less, with 1.5 eV or more for holes, were 0.5 eV too low on average. About a fifth of the library was added after this comparison: most of its magnets, ordered alloys and semimetals, every crystal of over 24 atoms, and those with Pr, Nd or a noble gas. Eleven electron barriers with those metals, seven of them Cr's, were then 0.77 eV off, or 0.43 without Cr on BN, which was 2.2 eV too low. Three more were stopped unfinished.", "properties": {"electron barrier": {"bar": "missed, with an error in a change of substrate of 0.63 eV, against a bar of 0.40 and 1.31 for predicting no change", "least_change_taken_as_resolved": "0.65 eV"}, "hole barrier": {"bar": "missed, with an error in a change of substrate of 0.80 eV, against a bar of 0.40 and 1.71 for predicting no change", "least_change_taken_as_resolved": "0.8 eV"}}, "failed": {"a barrier's change between two metals on one substrate": "an error of 0.44 eV, against a bar of 0.40 and 0.38 for predicting no change", "work of separation": "an error in a change of 1.04 J/m², against a bar of 0.45 and 0.54 for predicting no change"}}, "known_limit": "Against measurements of liquid metals on crystals with a gap, this method's works of separation did worse than predicting no change. They are those of ideal, clean faces, and can be many times the measured ones, above all on diamond, SiC and nitrides.", "warnings": ["Nothing tests how far the two crystals would react in time, or whether this interface could be grown. Other faces, endings or oxygen contents can give very different values."], "caution": "Some of these results are doubtful; see the notes after them.", "substrate": {"formula": "InSe", "space_group": "P6_3/mmc", "lattice_lengths_A": [4.026, 4.026, 16.911], "face": "(0001)", "cells_in_the_ending": 1, "outer_planes_before_relaxing": "Se, In at 1.3 Å", "on_the_relaxed_bare_face": "each element's outermost atom lies at a depth of 0.0 Å for Se and 1.3 Å for In", "hse06_gap_eV": 1.12, "r2scan_rvv10_gap_without_spin_orbit_coupling_eV": 0.81, "spin_orbit_coupling_included": true, "bare_ionisation_energy_eV": 5.69, "bare_electron_affinity_eV": 4.57}, "film": {"formula": "ThTe", "space_group": "Pm-3m", "lattice_lengths_A": [3.852, 3.852, 3.852], "face": "(111)", "cells_in_the_ending": 1, "outer_planes_before_relaxing": "Th, Te at 1.1 Å, Th at 2.2 Å", "on_the_relaxed_bare_face": "each element's outermost atom lies at a depth of 0.0 Å for Th and 0.8 Å for Te", "note": "The lattice lengths are the unstrained crystal's, and the bare levels the strained film's.", "bare_work_function_eV": 2.87}, "fit": "4 cells of ThTe(111) on 7 of InSe(0001), with [1-10] along [5-4-10], in 98.2 Å² and 132 atoms; the film is strained by −2.2% and −2.2% in the plane and +2.6% along its normal", "values": {"electron_barrier_eV": 0.84, "hole_barrier_eV": 0.28, "work_of_separation_J_per_m2": 2.29, "shortest_distance_across_A": 2.84, "interface_dipole_eV": -2.54}, "standard_errors": {}, "definitions": {"electron_barrier_eV": "The substrate's conduction edge less the Fermi level.", "hole_barrier_eV": "The Fermi level less the substrate's valence edge.", "work_of_separation_J_per_m2": "The energy to part the interface into two relaxed slabs, with the film still strained.", "shortest_distance_across_A": "The shortest distance between an atom of the substrate and one of the film.", "interface_dipole_eV": "How far joining raises the film's levels against the substrate's, from where a common vacuum level puts them."}, "search": ["the learned potential PET-MAD, with D3's dispersion, relaxed 32 placings of 2 pairs of endings, and has a work of separation of 2.16 J/m² for this one", "InSe ends, before relaxing and in one cell of its face, in Se, In at 1.3 Å", "ThTe ends, before relaxing and in one cell of its face, in Th, Te at 1.1 Å, Th at 2.2 Å"], "other_endings": [], "bonding": "shortest distance across 2.84 Å (Th–Se, the film's atom first); contacts within 1.17 times their covalent radii and 0.7 Å of both atoms' shortest: Th–Se 17.3 per nm² at 2.84–3.14 Å, Th–In 5.1 per nm² at 3.26–3.53 Å", "structure": {"cell_A": [[-2.013, 10.459, 0.0], [-8.051, -6.973, 0.0], [0.0, 0.0, 50.4]], "symbols": "Se In In Se Se In In Se Se In In Se Se In In Se Se In In Se Se In In Se Se In In Se Se In In Se Se In In Se Se In In Se Se In In Se Se In In Se Se In In Se Se In In Se Se In In Se Se In In Se Se In In Se Se In In Se Se In In Se Se In In Se Se In In Se Te Th Te Th Te Th Te Th Te Th Te Th Te Th Te Th Te Th Te Th Te Th Te Th Te Th Te Th Te Th Te Th Te Th Te Th Te Th Te Th Te Th Te Th Te Th Te Th", "substrate_atoms": 84, "positions_from_the_learned_potential_A": [[-6.03, -1.16, 6.7], [-4.02, -2.32, 7.97], [-4.03, -2.32, 10.77], [-6.04, -1.16, 12.03], [-4.03, -2.32, 15.16], [-6.04, -1.16, 16.43], [-6.04, -1.16, 19.22], [-4.03, -2.32, 20.49], [-6.04, -1.16, 23.62], [-4.03, -2.31, 24.89], [-3.52, -2.19, 27.67], [-6.27, -1.04, 29.12], [-8.04, 2.33, 6.7], [-6.03, 1.17, 7.97], [-6.04, 1.16, 10.77], [-8.05, 2.32, 12.03], [-6.04, 1.16, 15.16], [-8.05, 2.32, 16.43], [-8.05, 2.32, 19.22], [-6.04, 1.16, 20.49], [-8.05, 2.32, 23.62], [-6.04, 1.13, 24.87], [-6.57, 1.55, 27.58], [-8.16, 1.4, 30.65], [-4.02, 2.33, 6.7], [-2.01, 1.17, 7.97], [-2.01, 1.16, 10.77], [-4.03, 2.32, 12.03], [-2.01, 1.16, 15.16], [-4.03, 2.32, 16.43], [-4.03, 2.32, 19.22], [-2.01, 1.16, 20.49], [-4.03, 2.32, 23.62], [-1.98, 1.15, 24.97], [-1.34, 1.4, 27.81], [-4.08, 2.27, 28.59], [-6.03, 5.82, 6.7], [-4.02, 4.66, 7.97], [-4.03, 4.65, 10.77], [-6.04, 5.81, 12.03], [-4.03, 4.65, 15.16], [-6.04, 5.81, 16.43], [-6.04, 5.81, 19.22], [-4.03, 4.65, 20.49], [-6.04, 5.81, 23.62], [-4.03, 4.65, 24.76], [-4.12, 4.66, 27.5], [-6.29, 5.66, 28.6], [-8.04, -4.64, 6.7], [-8.05, 4.66, 7.97], [-8.05, 4.65, 10.77], [-8.05, -4.65, 12.03], [-8.05, 4.65, 15.16], [-8.05, -4.65, 16.43], [-8.05, -4.65, 19.22], [-8.05, 4.65, 20.49], [-8.05, -4.65, 23.62], [-8.08, 4.62, 24.96], [-8.33, 3.89, 27.77], [-7.17, -4.05, 30.6], [-2.01, 5.82, 6.7], [-8.05, -2.32, 7.97], [-8.05, -2.32, 10.77], [-2.01, 5.81, 12.03], [-8.05, -2.32, 15.16], [-2.01, 5.81, 16.43], [-2.01, 5.81, 19.22], [-8.05, -2.32, 20.49], [-2.01, 5.81, 23.62], [-8.03, -2.32, 24.87], [-8.26, -2.85, 27.62], [-2.08, 5.91, 28.66], [-2.01, -1.16, 6.7], [-2.01, 8.14, 7.97], [-2.01, 8.13, 10.77], [-2.01, -1.16, 12.03], [-2.01, 8.13, 15.16], [-2.01, -1.16, 16.43], [-2.01, -1.16, 19.22], [-2.01, 8.13, 20.49], [-2.01, -1.16, 23.62], [-2.02, 8.18, 24.97], [-2.55, 8.69, 27.83], [-3.0, -0.37, 30.62], [-3.03, -0.42, 43.7], [-3.04, 7.72, 42.55], [-4.04, -3.32, 41.36], [-3.03, -0.42, 40.36], [-3.03, 7.72, 39.21], [-4.04, -3.33, 38.09], [-3.03, -0.42, 36.95], [-3.03, 7.72, 35.79], [-4.05, -3.31, 34.76], [-2.98, -0.45, 33.56], [-3.17, 7.46, 32.2], [-4.44, -2.92, 30.77], [-4.04, 4.81, 43.7], [-2.03, 2.49, 42.55], [-5.05, 1.91, 41.36], [-4.04, 4.81, 40.36], [-2.03, 2.49, 39.21], [-5.04, 1.9, 38.09], [-4.04, 4.81, 36.95], [-2.02, 2.48, 35.76], [-5.04, 1.87, 34.65], [-4.06, 4.82, 33.74], [-2.23, 2.73, 32.24], [-5.21, 1.47, 31.11], [-7.06, -3.9, 43.7], [-7.06, 4.23, 42.55], [-8.07, -6.81, 41.36], [-7.06, -3.91, 40.36], [-7.06, 4.23, 39.21], [-8.06, -6.81, 38.09], [-7.06, -3.91, 36.95], [-7.07, 4.22, 35.77], [-8.07, -6.82, 34.6], [-7.04, -3.98, 33.56], [-6.81, 4.29, 32.3], [-0.11, 0.1, 30.66], [-8.07, 1.33, 43.7], [-6.06, -1.0, 42.55], [-9.07, -1.58, 41.36], [-8.07, 1.32, 40.36], [-6.05, -1.0, 39.21], [-9.07, -1.58, 38.09], [-8.06, 1.32, 36.95], [-6.05, -1.0, 35.91], [-9.05, -1.58, 34.63], [-8.09, 1.36, 33.6], [-6.03, -1.04, 32.8], [-8.6, -1.48, 31.05]], "relaxed_positions_A": [[-6.03, -1.16, 6.7], [-4.02, -2.32, 7.97], [-4.03, -2.32, 10.77], [-6.04, -1.16, 12.03], [-4.03, -2.32, 15.16], [-6.04, -1.16, 16.43], [-6.04, -1.16, 19.22], [-4.03, -2.32, 20.49], [-6.04, -1.16, 23.62], [-4.03, -2.31, 24.84], [-3.59, -2.18, 27.59], [-6.22, -1.25, 28.8], [-8.04, 2.33, 6.7], [-6.03, 1.17, 7.97], [-6.04, 1.16, 10.77], [-8.05, 2.32, 12.03], [-6.04, 1.16, 15.16], [-8.05, 2.32, 16.43], [-8.05, 2.32, 19.22], [-6.04, 1.16, 20.49], [-8.05, 2.32, 23.62], [-6.03, 1.14, 24.85], [-6.49, 1.48, 27.61], [-7.95, 1.36, 30.58], [-4.02, 2.33, 6.7], [-2.01, 1.17, 7.97], [-2.01, 1.16, 10.77], [-4.03, 2.32, 12.03], [-2.01, 1.16, 15.16], [-4.03, 2.32, 16.43], [-4.03, 2.32, 19.22], [-2.01, 1.16, 20.49], [-4.03, 2.32, 23.62], [-1.98, 1.15, 25.0], [-1.34, 1.38, 27.87], [-4.03, 2.3, 28.66], [-6.03, 5.82, 6.7], [-4.02, 4.66, 7.97], [-4.03, 4.65, 10.77], [-6.04, 5.81, 12.03], [-4.03, 4.65, 15.16], [-6.04, 5.81, 16.43], [-6.04, 5.81, 19.22], [-4.03, 4.65, 20.49], [-6.04, 5.81, 23.62], [-4.02, 4.65, 24.72], [-4.1, 4.63, 27.46], [-6.26, 5.65, 28.58], [-8.04, -4.64, 6.7], [-8.05, 4.66, 7.97], [-8.05, 4.65, 10.77], [-8.05, -4.65, 12.03], [-8.05, 4.65, 15.16], [-8.05, -4.65, 16.43], [-8.05, -4.65, 19.22], [-8.05, 4.65, 20.49], [-8.05, -4.65, 23.62], [-8.08, 4.63, 24.97], [-8.3, 3.89, 27.77], [-7.03, -4.08, 30.64], [-2.01, 5.82, 6.7], [-8.05, -2.32, 7.97], [-8.05, -2.32, 10.77], [-2.01, 5.81, 12.03], [-8.05, -2.32, 15.16], [-2.01, 5.81, 16.43], [-2.01, 5.81, 19.22], [-8.05, -2.32, 20.49], [-2.01, 5.81, 23.62], [-8.04, -2.32, 24.86], [-8.28, -2.84, 27.6], [-2.14, 5.98, 28.62], [-2.01, -1.16, 6.7], [-2.01, 8.14, 7.97], [-2.01, 8.13, 10.77], [-2.01, -1.16, 12.03], [-2.01, 8.13, 15.16], [-2.01, -1.16, 16.43], [-2.01, -1.16, 19.22], [-2.01, 8.13, 20.49], [-2.01, -1.16, 23.62], [-2.03, 8.18, 25.01], [-2.53, 8.71, 27.89], [-2.98, -0.31, 30.64], [-2.97, -0.41, 43.76], [-2.97, 7.73, 42.61], [-3.98, -3.31, 41.43], [-2.97, -0.41, 40.42], [-2.97, 7.72, 39.27], [-3.98, -3.32, 38.15], [-2.97, -0.41, 37.01], [-2.96, 7.73, 35.84], [-3.98, -3.29, 34.83], [-2.92, -0.41, 33.59], [-3.06, 7.54, 32.28], [-4.32, -2.89, 30.69], [-3.98, 4.82, 43.76], [-1.97, 2.5, 42.61], [-4.98, 1.92, 41.43], [-3.98, 4.82, 40.42], [-1.96, 2.5, 39.27], [-4.98, 1.91, 38.15], [-3.98, 4.82, 37.01], [-1.95, 2.5, 35.82], [-4.98, 1.9, 34.72], [-3.98, 4.84, 33.74], [-2.04, 2.67, 32.43], [-5.0, 1.77, 31.35], [-7.0, -3.89, 43.76], [-7.0, 4.24, 42.61], [-8.0, -6.8, 41.43], [-7.0, -3.9, 40.42], [-7.0, 4.24, 39.27], [-8.0, -6.8, 38.15], [-6.99, -3.9, 37.01], [-7.0, 4.23, 35.82], [-8.0, -6.8, 34.72], [-6.98, -3.92, 33.6], [-6.84, 4.28, 32.45], [-0.0, 0.05, 30.63], [-8.0, 1.34, 43.76], [-5.99, -0.99, 42.61], [-9.01, -1.57, 41.43], [-8.01, 1.33, 40.42], [-5.99, -0.99, 39.27], [-9.01, -1.57, 38.15], [-8.0, 1.33, 37.01], [-5.99, -0.99, 35.89], [-8.98, -1.57, 34.78], [-8.04, 1.34, 33.55], [-5.97, -0.98, 32.72], [-8.53, -1.53, 30.87]], "largest_force_eV_per_A": 0.02}, "notes_on_the_results": {"warnings": ["The joined cell has rearranged, moving an atom of Se in InSe by 2.1 Å, and another search could end elsewhere.", "The crystals have begun to react or mix, and the values include that. These atoms have lost at least half of their shortest bonds to their own crystal, and are bonded to the other: 3 Se of InSe (from In to Th)."]}, "run_times": ["structure search with the learned potential PET-MAD and D3 (132 atoms): 325 s on 16 vCPUs (AMD EPYC).", "r²SCAN+rVV10 potentials and edges of a bulk crystal in our DFT code (8 atoms): 8 s on 16 vCPUs (Intel Xeon).", "HSE06 band edges of a bulk crystal in our DFT code (8 atoms): 14 s on 16 vCPUs (Intel Xeon).", "r²SCAN+rVV10 relaxation of a slab in our DFT code, 2 runs (84 to 132 atoms): 50 to 915 s each on 16 vCPUs (AMD EPYC, Intel Xeon).", "r²SCAN+rVV10 single point of a slab in our DFT code (132 atoms): 210 s on 60 vCPUs (AMD EPYC).", "r²SCAN+rVV10 single point of a slab in our DFT code (84 atoms): 134 s on 16 vCPUs (AMD EPYC).", "r²SCAN+rVV10 relaxation of a slab in our DFT code (48 atoms): 246 s on 16 vCPUs (Intel Xeon).", "r²SCAN+rVV10 single point of a slab in our DFT code (48 atoms): 397 s on 16 vCPUs (Intel Xeon)."]}